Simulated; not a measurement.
{"property": "nucleation of a metal on a surface: a small cluster, flat against heaped", "metal": "Mo", "atoms": 6, "substrate": "α-cristobalite SiO₂(101) with 4.9 Si–H per nm²", "series": ["Mo clusters on α-cristobalite SiO₂(101) with 4.9 Si–H per nm², by the number of atoms", "Clusters of 6 atoms on α-cristobalite SiO₂(101) with 4.9 Si–H per nm², by the metal", "Clusters of 6 Mo atoms, by the substrate"], "slab": "The slab was cut from the bulk crystal, with two sheets of tetrahedra. Its lowest layers are held at the bulk's places, and their cut bonds are capped with H. Its top was annealed with the learned potential PET-MAD-S 1.6, and r²SCAN+rVV10 then chose among several forms. Its cell has 104 atoms.", "method": "Plane-wave PAW DFT, with a dipole correction, a 2×2 k-mesh and 0.03 eV of Gaussian smearing, from which the energies are extrapolated to none. r²SCAN+rVV10 (cutoff 570 eV) chose the structures. PBEsol (510 eV) and rev-vdW-DF2 (510 eV) relaxed those again wherever they give a value, with no wider search. All are on r²SCAN+rVV10's lattice. HSE06+D3(BJ) (510 eV) gives single points on r²SCAN+rVV10's structures. In the DFT code each final energy had a search for lower electronic states with collinear spins, which doesn't try every magnetic order. There is no spin–orbit, zero-point or thermal term, and no vibrations were calculated. The free atom is in each method's lowest state, which needn't be the real atom's.", "search": "The learned potentials PET-MAD-S v1.6.0 and PET-OMat-S v1.0.0 (with D3) and a third one relaxed 526 random, grown and altered starts, and any that split or came within 4.3 Å of its periodic image was dropped. r²SCAN+rVV10 at 450 eV on a 1×1 k-mesh shifted off Γ began to relax 26 of their low structures, and went on with 11, of which 2 had the full settings. A potential also chose some of the relaxations' steps, but every structure here ends on DFT's own forces (at most 0.06 eV/Å, or 0.08 in the other relaxed methods).", "definitions": "A cluster is heaped if an atom sits on top of others, or stands over 1.2 Å above one and clearly further from the slab, so an upright one counts. Any other is called flat, and can be tilted, puckered or even three-dimensional. Either may be a saddle. One under which a bond of the slab has parted counts apart, as reacted. Reactions, alloying and defects weren't searched for. But for their difference, the energies are of the lower of flat and heaped, and a positive binding is a gain.", "known_errors": "This method missed our own marks against measurements. In r²SCAN+rVV10, dimers' binding on metals had a median error of 47% (0.09 eV; always guessing the measured median gives 34%), too strong in 6 of 14, with the right sign in 10 of 11 changes over 0.1 eV. Lone atoms' binding, nearly all on metals, had a median error of 26% (0.53 eV; always guessing the measured median gives 15%), too strong in 21 of 26, with the right sign in 48 of 62 changes over 0.1 eV. Whether the flat cluster of six is the lower gave the observed wetting in 50 of 59 pairs, and wrongly said 'wets' in 9 and 'does not wet' in 0, while guessing that metals alone are wetted gets 50. No nitride, silica or passivated face was among these. A search of twice the effort from another seed, on 25 random pairs of this sort, ended over 0.1 eV lower for 8 of 129 structures and as much higher for 1 (by at most 1.2 eV, or 11% of that one's binding against free atoms). It found 6 forms that the first hadn't, and missed 3. With a denser mesh (and a metal one layer thicker) or a wider sheet, the binding per atom of 12 clusters of four against free atoms moved by at most 0.09 eV (2%). Heaped less flat moved by at most 0.11 eV (10% of its mean size), but for one case whose new search missed the lowest heap, by 2.0 eV.", "doubts": ["Some of these results are doubtful; see the notes after them."], "energies_eV": {"binding per atom, against lone adatoms": {"r²SCAN+rVV10": 2.55, "PBEsol": 3.87, "rev-vdW-DF2": 3.52, "HSE06+D3(BJ)": 2.23}, "binding of the last atom, against a lone adatom": {"r²SCAN+rVV10": 3.17, "PBEsol": 4.34, "rev-vdW-DF2": 4.12}, "energy per atom over the bulk metal": {"r²SCAN+rVV10": 3.2, "PBEsol": 3.13, "rev-vdW-DF2": 3.03}, "binding per atom, against free atoms": {"r²SCAN+rVV10": 2.79, "PBEsol": 3.99, "rev-vdW-DF2": 3.73, "HSE06+D3(BJ)": 2.61}, "binding against two clusters, of 4 and 2 atoms": {"r²SCAN+rVV10": 4.29, "PBEsol": 4.93, "rev-vdW-DF2": 4.6, "HSE06+D3(BJ)": 3.69}, "binding against two clusters, of 3 and 3 atoms": {"r²SCAN+rVV10": 6.68}}, "agreement_on_the_sign": {"binding per atom, against lone adatoms": "all 4 methods agree"}, "forms_not_found": {"flat": "Of the flat structures that r²SCAN+rVV10 followed, 5 became heaped and 6 reacted with the surface."}, "reacted_over_the_lowest_intact_in_r²SCAN+rVV10_eV": -3.39, "structures_in_r²SCAN+rVV10": {"surface_cell_ang": [[12.86, 0.0], [-2.05, 12.69]], "heaped": {"shape": "three-dimensional", "raised_atoms": 4, "distances_between_neighbours_ang": [2.27, 2.29, 2.3, 2.33, 2.33, 2.45, 2.5, 2.55, 2.79, 2.8, 2.82, 3.01], "each_atom's_nearest_in_the_slab_ang": ["H 4.00", "O 2.11", "H 4.25", "O 4.26", "H 1.86, Si 2.43", "H 3.79"], "heights_over_the_clean_slab's_highest_atom_but_H_ang": [4.27, 1.93, 4.46, 4.11, 2.33, 3.52], "largest_move_of_a_slab_atom_but_H_ang": 0.22, "bader_charge_e": 0.66, "atoms'_Hirshfeld_moments_muB": [-0.2, -0.5, 0.4, 0.0, 0.6, -0.3], "moment_of_the_cell_muB": 0.0, "highest_filled_and_lowest_empty_level_on_the_mesh_from_the_vacuum_eV": [-3.6, -2.79], "binding_within_the_cluster_lifted_off_and_frozen_eV": 14.11, "binding_of_that_frozen_cluster_to_the_slab_eV": 2.63, "distance_to_its_periodic_image_ang": 9.2, "atoms_from_its_middle_ang": ["Mo -1.36 0.59 0.83", "Mo 0.17 0.41 -1.51", "Mo 0.11 -1.21 1.02", "Mo 0.79 1.47 0.67", "Mo -1.70 -0.87 -1.10", "Mo 2.00 -0.38 0.08"], "nearest_slab_atoms_ang": ["H -2.91 -0.97 -2.51", "O -0.30 1.13 -3.43", "Si -1.77 0.09 -3.33", "Si 0.65 1.96 -4.47"]}, "reacted": {"shape": "three-dimensional", "distances_between_neighbours_ang": [2.37, 2.39, 2.4, 2.42, 2.44, 2.47, 2.49, 2.51, 2.52, 2.53, 2.6, 2.68], "each_atom's_nearest_in_the_slab_ang": ["H 2.12, O 2.40", "H 1.86, H 1.99, O 2.40, Si 2.60", "H 2.05", "H 1.98, Si 2.54", "H 2.00, H 2.01", "H 3.26"], "heights_over_the_clean_slab's_highest_atom_but_H_ang": [1.15, 1.48, 2.48, 2.6, 3.93, 3.51], "slab_bonds_parted": {"H–Si": 2}, "largest_move_of_a_slab_atom_but_H_ang": 0.27, "bader_charge_e": 1.8, "atoms'_Hirshfeld_moments_muB": [0.0, 0.0, 0.0, 0.0, 0.0, 0.0], "moment_of_the_cell_muB": 0.0, "highest_filled_and_lowest_empty_level_on_the_mesh_from_the_vacuum_eV": [-3.74, -2.69], "distance_to_its_periodic_image_ang": 9.8, "atoms_from_its_middle_ang": ["Mo 0.55 -0.99 -1.37", "Mo -0.65 1.39 -1.05", "Mo -1.57 -0.74 -0.04", "Mo 1.60 0.74 0.07", "Mo -0.47 0.86 1.41", "Mo 0.54 -1.26 0.98"], "nearest_slab_atoms_ang": ["H -2.02 1.24 0.20", "H 0.43 2.31 0.35", "H 1.69 -2.74 -1.69", "O 0.52 2.27 -2.94", "O -0.90 -1.53 -3.21", "Si 1.84 1.33 -2.39", "Si -1.72 -0.07 -2.91", "H -1.83 3.82 -1.33", "O 2.08 0.23 -3.64", "Si 1.77 -3.39 -3.06", "Si -0.57 2.26 -4.15", "O -1.33 0.84 -4.26"]}}, "states_in_HSE06+D3(BJ)": {"heaped": {"moment_of_the_cell_muB": 0.0, "highest_filled_and_lowest_empty_level_on_the_mesh_from_the_vacuum_eV": [-3.73, -2.52]}, "clean slab": {"band_edges_from_the_vacuum_on_a_2x2_mesh_through_Gamma_eV": [-8.93, -0.38]}}, "lone_adatom": {"binding_against_the_free_atom_eV": {"r²SCAN+rVV10": 0.24, "PBEsol": 0.12, "rev-vdW-DF2": 0.22, "HSE06+D3(BJ)": 0.38}, "in_r²SCAN+rVV10": {"each_atom's_nearest_in_the_slab_ang": ["O 3.31"], "heights_over_the_clean_slab's_highest_atom_but_H_ang": [2.34], "largest_move_of_a_slab_atom_but_H_ang": 0.02, "bader_charge_e": 0.09, "atoms'_Hirshfeld_moments_muB": [5.7], "moment_of_the_cell_muB": 6.0, "highest_filled_and_lowest_empty_level_on_the_mesh_from_the_vacuum_eV": [-4.54, -1.21]}}, "free_atom's_unpaired_electrons": {"r²SCAN+rVV10": 6.0, "PBEsol": 6.0, "rev-vdW-DF2": 6.0, "HSE06+D3(BJ)": 6.0}, "bulk_metal_cohesive_energy_eV": {"r²SCAN+rVV10": 5.99, "PBEsol": 7.12, "rev-vdW-DF2": 6.76}, "clean_slab_in_r²SCAN+rVV10": {"band_edges_from_the_vacuum_on_a_2x2_mesh_through_Gamma_eV": [-8.14, -0.75]}, "other_runs": "Those of the lone adatom, the clean slab and the other references are in this pair's record of two atoms, and each smaller cluster's in its own.", "notes_on_the_results": {"doubts": ["With 1, 2, 3, 4, 5 and 6 Mo a reacted structure lies lower in r²SCAN+rVV10, so the intact ones that the energies use are only metastable.", "The program questioned the state or energy of the heaped cluster in HSE06+D3(BJ) (lost_charge_order, unconfirmed_state)."]}, "run_times": ["relaxations with a learned potential, and not DFT, 4 runs (110 atoms): 1 to 42 s each on one shared H100.", "search for a cluster's structures on the learned potential PET-MAD-S v1.6.0 (110 atoms): 1,301 s on 8 vCPUs (AMD EPYC).", "search for a cluster's structures on the learned potential PET-OMat-S v1.0.0 (110 atoms): 900 s on 8 vCPUs (AMD EPYC).", "r²SCAN+rVV10 points of a first look at a cluster (first steps chosen on PET-MAD-S v1.6.0, corrected to them), in the DFT code, 6 runs (110 atoms): 470 to 1,248 s each on 8 vCPUs (AMD EPYC, AMD EPYC 9755, Intel Xeon).", "r²SCAN+rVV10 points of a first look at a cluster (first steps chosen on PET-OMat-S v1.0.0, corrected to them), in the DFT code, 13 runs (110 atoms): 251 to 1,206 s each on 8 vCPUs (AMD EPYC, AMD EPYC 9755, Intel Xeon).", "r²SCAN+rVV10 points of a first look at a cluster, in the DFT code, 7 runs (110 atoms): 272 to 817 s each on 8 vCPUs (AMD EPYC, AMD EPYC 9755, Intel Xeon).", "r²SCAN+rVV10 points that relax a cluster (first steps chosen on PET-OMat-S v1.0.0, corrected to them), in the DFT code, 9 runs (110 atoms): 507 to 3,028 s each on 8 vCPUs (AMD EPYC, AMD EPYC 9755, Intel Xeon).", "r²SCAN+rVV10 points that relax a cluster, in the DFT code, 2 runs (110 atoms): 133 to 933 s each on 8 vCPUs (AMD EPYC 9755).", "r²SCAN+rVV10 points that relax a cluster, with the search for lower states, in the DFT code, 2 runs (110 atoms): 697 to 1,373 s each on 16 vCPUs (Intel Xeon).", "PBEsol points that relax a cluster, with the search for lower states, in the DFT code (110 atoms): 1,068 s on 16 vCPUs (Intel Xeon).", "rev-vdW-DF2 points that relax a cluster, with the search for lower states, in the DFT code (110 atoms): 436 s on 16 vCPUs (AMD EPYC).", "HSE06+D3(BJ) single point of a cluster on its slab, with the search for lower states, in the DFT code (110 atoms): 143 s on one H100.", "r²SCAN+rVV10 single points of a cluster lifted off its slab, with the search for lower states, in the DFT code (6 atoms): 296 s on 8 vCPUs (AMD EPYC)."]}